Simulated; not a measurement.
{"material": "Pnma ScAlO₃(001) on R3m GeTe(11-20)", "family": "junctions of semiconductors and insulators", "design": {"substrate": "GeTe", "film": "ScAlO3", "fit": 1}, "method": "One abrupt interface between two stoichiometric slabs in vacuum, at 0 K, with the film strained to the substrate. Indices are on the axes of each space group's standard setting. Each crystal was relaxed beforehand in r²SCAN+rVV10 in VASP. The learned potential PET-MAD ranked its faces and endings, and with D3 chose the arrangement, and but for magnetic metals and some other magnets set the film's thinning and inner displacements and each slab's far face, which DFT holds as they are. r²SCAN+rVV10 in our DFT code (PAW, 480 eV, dipole correction) relaxed up to 6 Å on each side of the interface, and the same atoms of each slab alone, for up to three pairs of endings. The values are those of the pair with the highest work of separation less the cost of its two cuts, which is the potential's less what the bare slabs gain in DFT. Band edges are those of the unstrained bulk crystals in HSE06, plus any spin–orbit shift, lined up by the atoms' potentials in each slab's middle, and followed to the interface along any field there. The spin–orbit shifts of GeTe are HSE06's own, on that build. They're how far the whole zone's edges move, against the mean potential, when the coupling is turned on.", "check_against_measurements": {"summary": "The valence offsets were compared with published measurements on 103 pairs, whatever face was measured, and the conduction offsets on 40, many of them derived from measured gaps. They were 0.91 and 0.93 eV off (root mean square). Half of the valence offsets were within 0.38 eV, but 19 missed by over 1 eV, and the worst by 3.9 eV. Sorted afterwards, those with a face that is said to be made neutral by a partly filled plane, or with a warning of a field, did no better than predicting no change, and those with a gap of over 6 eV were about 1.2 eV off. The work and the dipole are unchecked. About a fifth of the library was added after this comparison: most of its magnets, ordered alloys and semimetals, every crystal of over 24 atoms, and those with Pr, Nd or a noble gas.", "properties": {"valence offset": {"bar": "missed, with a mean error in a change of 0.92 eV, against a bar of 0.35 and 1.76 for predicting no change", "least_change_taken_as_resolved": "0.95 eV"}, "conduction offset": {"bar": "missed, with a mean error in a change of 0.70 eV, against a bar of 0.35 and 1.42 for predicting no change", "least_change_taken_as_resolved": "0.95 eV"}}}, "known_limit": "Our DFT code often warns that a k-mesh, which is shifted off Γ, lacks the crystal's symmetry. For 107 bulk crystals with that warning, the HSE06 gaps were within 0.1 eV of VASP's. Its effect on the slabs is untested.", "warnings": ["Nothing tests how far the two crystals would react in time, or whether this interface could be grown. Other faces, endings or oxygen contents can give very different values."], "caution": "Some of these results are doubtful; see the notes after them.", "substrate": {"formula": "GeTe", "space_group": "R3m", "lattice_lengths_A": [4.177, 4.177, 10.751], "face": "(11-20)", "cells_in_the_ending": 1, "outer_planes_before_relaxing": "GeTe, GeTe at 2.1 Å", "on_the_relaxed_bare_face": "each element's outermost atom lies at a depth of 0.0 Å for Te and 0.2 Å for Ge", "hse06_gap_eV": 0.6, "r2scan_rvv10_gap_without_spin_orbit_coupling_eV": 0.55, "spin_orbit_coupling_included": true, "bare_ionisation_energy_eV": 4.65, "bare_electron_affinity_eV": 4.05}, "film": {"formula": "ScAlO3", "space_group": "Pnma", "lattice_lengths_A": [5.224, 7.183, 4.926], "face": "(001)", "cells_in_the_ending": 1, "outer_planes_before_relaxing": "O₂, O at 0.4 Å, Sc₂Al₂ at 0.9 Å, O at 1.5 Å", "on_the_relaxed_bare_face": "each element's outermost atom lies at a depth of 0.0 Å for O, 0.6 Å for Sc and 0.8 Å for Al", "note": "The lattice lengths are the unstrained crystal's, and the bare levels the strained film's.", "hse06_gap_eV": 6.53, "r2scan_rvv10_gap_without_spin_orbit_coupling_eV": 5.15, "spin_orbit_coupling_included": false, "bare_ionisation_energy_eV": 7.64, "bare_electron_affinity_eV": 1.11}, "fit": "2 cells of ScAlO₃(001) on 3 of GeTe(11-20), with [010] along [1-100], in 77.8 Å² and 226 atoms; the film is strained by +2.9% and +0.7% in the plane and −1.0% along its normal", "values": {"valence_offset_eV": -3.56, "conduction_offset_eV": 2.37, "work_of_separation_J_per_m2": 0.65, "shortest_distance_across_A": 1.94, "interface_dipole_eV": -0.57, "alignment": "straddling (type I), with the lower conduction edge in GeTe and the higher valence edge in GeTe"}, "standard_errors": {}, "definitions": {"valence_offset_eV": "The film's valence edge less the substrate's.", "conduction_offset_eV": "The film's conduction edge less the substrate's.", "work_of_separation_J_per_m2": "The energy to part the interface into two relaxed slabs, with the film still strained.", "shortest_distance_across_A": "The shortest distance between an atom of the substrate and one of the film.", "interface_dipole_eV": "How far joining raises the film's levels against the substrate's, from where a common vacuum level puts them."}, "search": ["the learned potential PET-MAD, with D3's dispersion, relaxed 32 placings, and has a work of separation of 0.70 J/m² for this one", "GeTe ends, before relaxing and in one cell of its face, in GeTe, GeTe at 2.1 Å", "ScAlO₃ ends, before relaxing and in one cell of its face, in O₂, O at 0.4 Å, Sc₂Al₂ at 0.9 Å, O at 1.5 Å"], "other_endings": [], "bonding": "shortest distance across 1.94 Å (O–Ge, the film's atom first); contacts within 1.17 times their covalent radii and 0.7 Å of both atoms' shortest: O–Ge 2.6 per nm² at 1.94–1.97 Å, Sc–Te 2.6 per nm² at 2.95–3.08 Å, Sc–Ge 1.3 per nm² at 3.31 Å", "structure": {"cell_A": [[-4.039, 6.002, 0.0], [-8.92, -6.002, 0.0], [0.0, 0.0, 56.0]], "symbols": "Ge Te Ge Te Ge Te Ge Te Ge Te Ge Te Ge Te Ge Te Ge Te Ge Te Ge Te Ge Te Ge Te Ge Te Ge Te Ge Te Ge Te Ge Te Ge Te Ge Te Ge Te Ge Te Ge Te Ge Te Ge Te Ge Te Ge Te Ge Te Ge Te Ge Te Ge Te Ge Te Ge Te O O O Sc Al Al Sc O O O O O O Sc Al Al Sc O O O O O O Sc Al Al Sc O O O O O O Sc Al Al Sc O O O O O O Sc Al Al Sc O O O O O O Sc Al Al Sc O O O O O O Sc Al Al Sc O O O O O O Sc Al Al Sc O O O O O O Sc Al Al Sc O O O O O O Sc Al Al Sc O O O O O O Sc Al Al Sc O O O O O O Sc Al Al Sc O O O O O O Sc Al Al Sc O O O O O O Sc Al Al Sc O O O O O O Sc Al Al Sc O O O O O O Sc Al Al Sc O O O", "substrate_atoms": 66, "positions_from_the_learned_potential_A": [[-0.3, 0.07, 7.41], [-4.53, 2.76, 7.14], [-6.56, 2.94, 9.02], [-2.52, -0.22, 9.22], [-0.09, 0.08, 11.49], [-4.5, 2.79, 11.41], [-6.36, 2.99, 13.47], [-2.47, -0.21, 13.47], [-4.06, 5.99, 15.56], [-4.49, 2.79, 15.56], [-6.36, 2.99, 17.65], [-2.47, -0.21, 17.65], [-4.06, 5.99, 19.74], [-4.49, 2.79, 19.74], [-6.36, 2.99, 21.83], [-2.47, -0.21, 21.83], [-8.94, -5.95, 23.97], [-4.42, 2.81, 23.8], [-6.47, 2.98, 25.99], [-2.51, -0.16, 26.22], [-0.86, 0.36, 28.52], [-4.58, 2.84, 27.87], [-8.94, 0.07, 7.41], [-9.13, -3.24, 7.14], [-2.24, 2.94, 9.02], [-11.16, -0.22, 9.22], [-8.73, 0.08, 11.49], [-9.1, -3.21, 11.41], [-2.04, 2.99, 13.47], [-11.11, -0.21, 13.47], [-8.66, -0.01, 15.56], [-9.09, -3.21, 15.56], [-2.04, 2.99, 17.65], [-11.11, -0.21, 17.65], [-8.66, -0.01, 19.74], [-9.09, -3.21, 19.74], [-2.04, 2.99, 21.83], [-11.11, -0.21, 21.83], [-8.93, 0.03, 24.0], [-9.07, -3.19, 23.9], [-2.23, 3.09, 26.1], [-11.18, -0.14, 26.05], [-8.72, 0.18, 28.24], [-9.18, -3.06, 28.14], [-4.62, 0.07, 7.41], [-8.85, 2.76, 7.14], [-6.84, -3.07, 9.02], [-6.84, -0.22, 9.22], [-4.41, 0.08, 11.49], [-4.78, -3.21, 11.41], [-6.64, -3.01, 13.47], [-6.79, -0.21, 13.47], [-4.34, -0.01, 15.56], [-8.81, 2.79, 15.56], [-6.64, -3.01, 17.65], [-6.79, -0.21, 17.65], [-4.34, -0.01, 19.74], [-4.77, -3.21, 19.74], [-6.64, -3.01, 21.83], [-6.79, -0.21, 21.83], [-4.46, 0.08, 23.78], [-4.82, -3.2, 23.91], [-6.66, -3.04, 26.15], [-6.74, -0.21, 26.19], [-4.62, 0.2, 27.92], [-8.54, 2.86, 27.92], [-3.96, -0.64, 48.85], [-5.76, 2.03, 48.86], [-8.19, 2.82, 48.52], [-8.47, -1.73, 48.22], [-7.25, 1.3, 48.02], [-5.2, -1.75, 48.02], [-6.46, 3.98, 48.11], [-6.66, -0.52, 48.0], [-6.41, -3.06, 47.17], [-8.92, 0.67, 47.17], [-4.29, -1.54, 46.44], [-6.71, 2.06, 46.45], [-4.33, 1.05, 46.23], [-8.7, 2.47, 45.8], [-5.11, 2.71, 45.65], [-3.08, -0.29, 45.65], [-5.98, -0.06, 45.45], [-10.38, 1.34, 45.05], [-6.46, -2.0, 44.7], [-7.96, 0.22, 44.7], [-4.22, -0.49, 44.11], [-5.72, 1.73, 44.11], [-8.16, 2.83, 43.78], [-8.25, -1.58, 43.3], [-7.35, 1.2, 43.2], [-5.33, -1.8, 43.2], [-6.46, 3.98, 43.09], [-6.54, -0.43, 42.62], [-6.46, -3.09, 42.27], [-8.98, 0.64, 42.28], [-4.23, -1.59, 41.68], [-6.75, 2.14, 41.68], [-4.31, 1.07, 41.34], [-8.68, 2.48, 40.87], [-5.12, 2.7, 40.76], [-3.1, -0.3, 40.76], [-6.02, -0.08, 40.65], [-10.39, 1.33, 40.17], [-6.43, -2.02, 39.84], [-7.96, 0.26, 39.84], [-4.2, -0.52, 39.24], [-5.72, 1.76, 39.24], [-8.16, 2.83, 38.9], [-8.25, -1.58, 38.43], [-7.35, 1.2, 38.32], [-5.33, -1.8, 38.32], [-6.46, 3.98, 38.21], [-6.54, -0.43, 37.74], [-6.46, -3.09, 37.4], [-8.98, 0.64, 37.4], [-4.23, -1.59, 36.8], [-6.75, 2.14, 36.8], [-4.31, 1.07, 36.46], [-8.68, 2.48, 35.99], [-5.12, 2.7, 35.88], [-3.1, -0.3, 35.88], [-6.02, -0.08, 35.77], [-10.39, 1.33, 35.3], [-6.44, -2.0, 34.96], [-7.95, 0.25, 34.95], [-4.21, -0.52, 34.33], [-5.73, 1.75, 34.34], [-8.15, 2.85, 34.0], [-8.24, -1.59, 33.57], [-7.35, 1.21, 33.41], [-5.34, -1.82, 33.44], [-6.48, 3.99, 33.34], [-6.56, -0.46, 32.85], [-6.54, -3.08, 32.64], [-8.93, 0.62, 32.6], [-4.26, -1.56, 31.84], [-6.74, 2.12, 31.81], [-4.39, 1.01, 31.33], [-8.74, 2.55, 30.9], [-5.07, 2.76, 31.07], [-3.04, -0.31, 31.05], [-6.17, -0.27, 30.9], [-10.4, 1.31, 30.54], [-6.35, -2.11, 30.27], [-8.04, 0.32, 30.06], [-8.42, -3.64, 48.85], [-10.22, -0.97, 48.86], [-12.65, -0.19, 48.52], [-4.01, 1.27, 48.22], [-11.71, -1.71, 48.02], [-9.66, -4.75, 48.02], [-10.92, 0.97, 48.11], [-2.2, 2.48, 48.0], [-1.95, -0.06, 47.17], [-4.46, 3.67, 47.17], [-8.75, -4.54, 46.44], [-11.17, -0.94, 46.45], [-8.79, -1.95, 46.23], [-4.24, 5.47, 45.8], [-9.57, -0.29, 45.65], [-7.54, -3.29, 45.65], [-10.44, -3.06, 45.45], [-5.92, 4.34, 45.05], [-2.0, 1.0, 44.7], [-3.5, 3.23, 44.7], [-8.68, -3.49, 44.11], [-10.18, -1.27, 44.11], [-12.62, -0.17, 43.78], [-3.79, 1.42, 43.3], [-2.89, 4.2, 43.2], [-0.87, 1.2, 43.2], [-10.92, 0.98, 43.09], [-2.08, 2.57, 42.62], [-2.0, -0.09, 42.27], [-4.52, 3.64, 42.28], [-8.69, -4.59, 41.68], [-11.21, -0.87, 41.68], [-8.77, -1.93, 41.34], [-4.22, 5.48, 40.87], [-9.58, -0.3, 40.76], [-7.56, -3.3, 40.76], [-10.48, -3.08, 40.65], [-5.93, 4.33, 40.17], [-1.97, 0.98, 39.84], [-3.5, 3.26, 39.84], [-8.66, -3.52, 39.24], [-10.18, -1.24, 39.24], [-12.62, -0.17, 38.9], [-3.79, 1.42, 38.43], [-2.89, 4.2, 38.32], [-0.87, 1.2, 38.32], [-10.92, 0.98, 38.21], [-2.08, 2.57, 37.74], [-2.0, -0.09, 37.4], [-4.52, 3.64, 37.4], [-8.69, -4.59, 36.8], [-11.21, -0.87, 36.8], [-8.77, -1.93, 36.46], [-4.22, 5.48, 35.99], [-9.58, -0.3, 35.88], [-7.56, -3.3, 35.88], [-10.48, -3.08, 35.77], [-5.93, 4.33, 35.3], [-2.0, 1.0, 34.94], [-3.49, 3.25, 34.97], [-8.68, -3.52, 34.34], [-10.19, -1.26, 34.37], [-12.62, -0.15, 33.99], [-3.79, 1.42, 33.56], [-2.87, 4.2, 33.48], [-0.88, 1.22, 33.43], [-10.92, 0.99, 33.35], [-2.11, 2.56, 32.85], [-2.02, -0.04, 32.55], [-4.53, 3.62, 32.65], [-8.75, -4.56, 31.79], [-11.16, -0.81, 31.95], [-8.87, -1.96, 31.42], [-4.21, 5.36, 31.19], [-9.55, -0.23, 31.14], [-7.5, -3.28, 31.07], [-10.64, -3.21, 30.86], [-5.95, 4.31, 30.55], [-2.0, 0.84, 30.01], [-3.48, 3.49, 30.39]], "relaxed_positions_A": [[-0.3, 0.07, 7.41], [-4.53, 2.76, 7.14], [-6.56, 2.94, 9.02], [-2.52, -0.22, 9.22], [-0.09, 0.08, 11.49], [-4.5, 2.79, 11.41], [-6.36, 2.99, 13.47], [-2.47, -0.21, 13.47], [-4.06, 5.99, 15.56], [-4.49, 2.79, 15.56], [-6.36, 2.99, 17.65], [-2.47, -0.21, 17.65], [-4.06, 5.99, 19.74], [-4.49, 2.79, 19.74], [-6.36, 2.99, 21.83], [-2.47, -0.21, 21.83], [-8.95, -5.98, 23.94], [-4.43, 2.8, 23.83], [-6.52, 2.94, 25.99], [-2.54, -0.22, 26.21], [-0.88, 0.36, 28.47], [-4.69, 2.71, 27.92], [-8.94, 0.07, 7.41], [-9.13, -3.24, 7.14], [-2.24, 2.94, 9.02], [-11.16, -0.22, 9.22], [-8.73, 0.08, 11.49], [-9.1, -3.21, 11.41], [-2.04, 2.99, 13.47], [-11.11, -0.21, 13.47], [-8.66, -0.01, 15.56], [-9.09, -3.21, 15.56], [-2.04, 2.99, 17.65], [-11.11, -0.21, 17.65], [-8.66, -0.01, 19.74], [-9.09, -3.21, 19.74], [-2.04, 2.99, 21.83], [-11.11, -0.21, 21.83], [-8.91, 0.01, 23.93], [-9.11, -3.21, 23.94], [-2.22, 3.09, 26.05], [-11.19, -0.17, 26.02], [-8.75, 0.15, 28.2], [-9.17, -3.09, 28.1], [-4.62, 0.07, 7.41], [-8.85, 2.76, 7.14], [-6.84, -3.07, 9.02], [-6.84, -0.22, 9.22], [-4.41, 0.08, 11.49], [-4.78, -3.21, 11.41], [-6.64, -3.01, 13.47], [-6.79, -0.21, 13.47], [-4.34, -0.01, 15.56], [-8.81, 2.79, 15.56], [-6.64, -3.01, 17.65], [-6.79, -0.21, 17.65], [-4.34, -0.01, 19.74], [-4.77, -3.21, 19.74], [-6.64, -3.01, 21.83], [-6.79, -0.21, 21.83], [-4.46, 0.08, 23.76], [-4.83, -3.24, 23.9], [-6.73, -3.09, 26.07], [-6.78, -0.26, 26.15], [-4.67, 0.1, 27.89], [-8.63, 2.82, 27.85], [-3.96, -0.62, 48.79], [-5.76, 2.04, 48.79], [-8.19, 2.83, 48.46], [-8.47, -1.72, 48.15], [-7.26, 1.31, 47.96], [-5.21, -1.73, 47.96], [-6.46, 3.99, 48.05], [-6.67, -0.5, 47.94], [-6.42, -3.04, 47.11], [-8.93, 0.69, 47.11], [-4.3, -1.52, 46.38], [-6.72, 2.08, 46.38], [-4.33, 1.07, 46.17], [-8.7, 2.49, 45.73], [-5.11, 2.73, 45.59], [-3.09, -0.28, 45.59], [-5.99, -0.05, 45.39], [-10.39, 1.35, 44.99], [-6.47, -1.98, 44.64], [-7.96, 0.24, 44.64], [-4.23, -0.48, 44.05], [-5.72, 1.75, 44.04], [-8.16, 2.85, 43.72], [-8.25, -1.57, 43.24], [-7.36, 1.21, 43.14], [-5.34, -1.79, 43.13], [-6.46, 4.0, 43.03], [-6.55, -0.42, 42.55], [-6.47, -3.07, 42.21], [-8.98, 0.65, 42.22], [-4.24, -1.57, 41.62], [-6.75, 2.15, 41.62], [-4.32, 1.08, 41.28], [-8.69, 2.49, 40.8], [-5.13, 2.71, 40.7], [-3.11, -0.29, 40.7], [-6.02, -0.07, 40.59], [-10.39, 1.35, 40.11], [-6.44, -2.0, 39.77], [-7.96, 0.28, 39.78], [-4.2, -0.5, 39.18], [-5.73, 1.78, 39.18], [-8.16, 2.85, 38.84], [-8.25, -1.57, 38.36], [-7.36, 1.21, 38.26], [-5.34, -1.79, 38.26], [-6.46, 4.0, 38.15], [-6.55, -0.42, 37.68], [-6.47, -3.07, 37.33], [-8.98, 0.65, 37.34], [-4.24, -1.57, 36.74], [-6.75, 2.15, 36.74], [-4.32, 1.08, 36.4], [-8.69, 2.49, 35.93], [-5.13, 2.71, 35.82], [-3.11, -0.29, 35.82], [-6.02, -0.07, 35.71], [-10.39, 1.35, 35.24], [-6.44, -1.98, 34.93], [-7.95, 0.27, 34.92], [-4.22, -0.5, 34.28], [-5.74, 1.76, 34.29], [-8.15, 2.86, 33.94], [-8.24, -1.57, 33.5], [-7.35, 1.23, 33.36], [-5.34, -1.8, 33.38], [-6.48, 4.0, 33.26], [-6.56, -0.44, 32.8], [-6.57, -3.04, 32.62], [-8.94, 0.59, 32.59], [-4.25, -1.54, 31.79], [-6.74, 2.13, 31.75], [-4.38, 1.03, 31.32], [-8.73, 2.58, 30.79], [-5.06, 2.78, 31.01], [-3.03, -0.28, 31.02], [-6.16, -0.22, 30.83], [-10.39, 1.34, 30.55], [-6.34, -2.08, 30.25], [-8.05, 0.34, 30.03], [-8.42, -3.62, 48.79], [-10.22, -0.96, 48.79], [-12.65, -0.17, 48.46], [-4.01, 1.28, 48.15], [-11.72, -1.69, 47.96], [-9.67, -4.73, 47.96], [-10.92, 0.99, 48.05], [-2.21, 2.5, 47.94], [-1.96, -0.04, 47.11], [-4.47, 3.69, 47.11], [-8.76, -4.52, 46.38], [-11.18, -0.92, 46.38], [-8.79, -1.93, 46.17], [-4.24, 5.49, 45.73], [-9.57, -0.27, 45.59], [-7.55, -3.28, 45.59], [-10.45, -3.05, 45.39], [-5.93, 4.35, 44.99], [-2.01, 1.02, 44.64], [-3.5, 3.24, 44.64], [-8.69, -3.48, 44.05], [-10.18, -1.25, 44.04], [-12.62, -0.15, 43.72], [-3.79, 1.43, 43.24], [-2.9, 4.22, 43.14], [-0.88, 1.21, 43.13], [-10.92, 1.0, 43.03], [-2.09, 2.58, 42.55], [-2.01, -0.07, 42.21], [-4.52, 3.65, 42.22], [-8.7, -4.57, 41.62], [-11.21, -0.85, 41.62], [-8.78, -1.92, 41.28], [-4.23, 5.5, 40.8], [-9.59, -0.29, 40.7], [-7.57, -3.29, 40.7], [-10.48, -3.07, 40.59], [-5.93, 4.35, 40.11], [-1.98, 1.0, 39.77], [-3.5, 3.28, 39.78], [-8.66, -3.5, 39.18], [-10.19, -1.22, 39.18], [-12.62, -0.15, 38.84], [-3.79, 1.43, 38.36], [-2.9, 4.22, 38.26], [-0.88, 1.21, 38.26], [-10.92, 1.0, 38.15], [-2.09, 2.58, 37.68], [-2.01, -0.07, 37.33], [-4.52, 3.65, 37.34], [-8.7, -4.57, 36.74], [-11.21, -0.85, 36.74], [-8.78, -1.92, 36.4], [-4.23, 5.5, 35.93], [-9.59, -0.29, 35.82], [-7.57, -3.29, 35.82], [-10.48, -3.07, 35.71], [-5.93, 4.35, 35.24], [-2.0, 1.01, 34.9], [-3.5, 3.27, 34.93], [-8.69, -3.5, 34.3], [-10.2, -1.26, 34.32], [-12.63, -0.14, 33.95], [-3.79, 1.44, 33.5], [-2.88, 4.22, 33.41], [-0.88, 1.23, 33.38], [-10.93, 1.01, 33.27], [-2.11, 2.58, 32.81], [-2.04, -0.02, 32.53], [-4.53, 3.6, 32.61], [-8.75, -4.55, 31.75], [-11.16, -0.78, 31.9], [-8.88, -1.95, 31.38], [-4.2, 5.39, 31.06], [-9.53, -0.2, 31.1], [-7.5, -3.24, 31.03], [-10.63, -3.2, 30.81], [-5.95, 4.34, 30.55], [-2.0, 0.86, 29.98], [-3.47, 3.53, 30.35]], "largest_force_eV_per_A": 0.058}, "notes_on_the_results": {"warnings": ["The comparison with measurements had no search of the whole zone, and took every spin–orbit shift from r²SCAN, so it doesn't test how the edges of GeTe are found here."]}, "run_times": ["structure search with the learned potential PET-MAD and D3 (226 atoms): 552 s on 16 vCPUs (Intel Xeon).", "r²SCAN+rVV10 potentials and edges of a bulk crystal in our DFT code, 2 runs (2 to 20 atoms): 5 to 11 s each on 16 vCPUs (AMD EPYC).", "HSE06 band edges of a bulk crystal in our DFT code, 2 runs (2 to 20 atoms): 11 s each on 16 vCPUs (AMD EPYC).", "r²SCAN+rVV10 relaxation of a slab in our DFT code, 3 runs (66 to 226 atoms): 74 to 1,350 s each on 16 vCPUs (AMD EPYC, Intel Xeon).", "r²SCAN+rVV10 single point of a slab in our DFT code, 3 runs (66 to 226 atoms): 71 to 359 s each on 16 vCPUs (AMD EPYC, Intel Xeon).", "HSE06 band edges of GeTe, at listed points and over the zone, in our DFT code (2 atoms): 11 s on 16 vCPUs (AMD EPYC).", "HSE06 band edges of GeTe over the zone, without and with spin–orbit coupling, each started from r²SCAN, in our DFT code (2 atoms): 110 s on 16 vCPUs (Intel Xeon).", "HSE06 band edges of ScAlO₃, at listed points and over the zone, in our DFT code (20 atoms): 23 s on 16 vCPUs (Intel Xeon)."]}